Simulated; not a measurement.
{"property": "local vibrational modes of a defect", "host": "α-quartz SiO₂", "formula": "SiO2", "defect": "an interstitial H paired with an interstitial O", "symbol": "H_i–O_i", "charge": "0", "space_group_of_the_host": "P3_221", "series": ["Local modes of an interstitial H paired with another defect, in α-quartz SiO₂", "Local modes of H_i–O_i in α-quartz SiO₂, by charge", "Local modes of H_i–O_i(0) across hosts"], "method": "Every value is calculated by DFT, and not measured, in the plane-wave PAW program VASP 6.6.1, and is in the meta-GGA r²SCAN unless it's under another method's name. The cell has 72 sites, on the lattice of r²SCAN in our DFT code, with one mean-value k-point, a cutoff of 500 eV and the PAW files H_GW, O_GW_new and Si. Each run began with a rough one in PBEsol. The form and spin that it starts from were the lowest at this charge in HSE06, in a search of many sites, shapes and spins in our DFT code, on an earlier build, in which this charge is stable for some Fermi levels. That leaves out states whose carrier spreads into the host's bands. Such a search misses a lower form in about 4% of cases. r²SCAN relaxed that start, and moved each light atom (H#2 and O#1) by ±0.02 Å along three axes. The other force constants began as the perfect supercell's in r²SCAN, with guessed springs for new bonds. Those that a local mode needs were then calculated, by further moves along it, until at least 95% of it lay along calculated moves. That analysis is by our own code. To compare methods, the screened hybrid HSE06 and the GGAs PBEsol and RPBE were each set to relax the defect in that cell, and to move it there along the highest of those modes, up to three (only the highest of a degenerate set), allowing for a small change in their shape. All keep that one lattice. Each method's own would change its values. A stretch's anharmonic levels solve Schrödinger's equation on r²SCAN's curve along that mode alone. That leaves out its coupling to bends, rotation and the neighbours' own motion, which matters most for H between two atoms or in a strong hydrogen bond. There is no dispersion term, spin–orbit coupling, temperature or zero-point expansion of the lattice.", "lab_check": "For modes of H, r²SCAN passed a check against 43 measured lines, mostly stretches, in Si, Ge, III–V and II–VI compounds and oxides. Taking the anharmonic fundamental where one is given, it was 3.3% off on average and 12% at worst, and its changes between defects in one host were 15% off, with the right sign in all 61 that were over 3%. Ten of those stretches have only a harmonic value, which was 5% too high on average. With the same anharmonic shifts, HSE06 was about 4% off (mostly too high), PBEsol 6% (mostly too low) and RPBE 3%. For modes of heavier atoms, r²SCAN passed a check against 45 measured lines in semiconductors, with none in an oxide. It found no mode for one. Its harmonic values of the rest were 2.0% off on average and 9% at worst, and its changes between defects in one host were 8% off, with the right sign in 269 of the 270 that were over 3%. HSE06 was about 2% off, and PBEsol and RPBE 3 to 4% too low. Over both H and heavier atoms, 45 isotope shifts were 4.6% off. Most of the measured lines were read in abstracts, reviews and tables, and no mode in a gap of the host's bands was among them.", "known_error": "In 95 defects in oxides, nitrides and other crystals with wide gaps, a cell of about twice this size changed local modes by 0.5% on average and 2.6% at most, but for one that relaxed otherwise. A 2×2×2 k-mesh changed those of about 120 defects by 0.2% on average and 3% at most. Harder PAW files at 950 eV changed 115 defects' modes by 0.5% on average and 7% at most. Moving every atom changed three defects' by at most 0.2%. A mode near a band's edge can count as local in one cell and not in another, and one can be missed if it's weakly localised, above all in a gap, or if it lies mostly on a displaced neighbour. Under 1,000 cm⁻¹ HSE06's values, which come from its forces, are now and then rough. ", "definitions": "A local mode here lies outside the perfect crystal's phonon bands (over 1% above their top, or in a gap and 2.5% clear of them), and has at least 30% of its kinetic energy on the light atoms and their neighbours. The defect's other atoms may have modes of their own, which are given apart, and only where they were calculated and lie over 2% above the bands. The point group is that of the atoms within about 3 Å of the defect, to 0.05 Å. Modes that it makes degenerate are given as one, at their mean, since the cell's shape and its k-points can split them, and can lower the point group too. Wavenumbers are harmonic unless they're called anharmonic, and are for each element's commonest isotope. Whether a mode shows in infrared absorption or Raman scattering isn't calculated. A light atom's force constants and own wavenumbers are with every other atom held, along its three principal axes, and aren't lines of a spectrum. Its quartiles are those of the wavenumbers among which its kinetic energy along that axis is shared once all atoms move. Inside the host's bands these are rough, since they rest mostly on the perfect crystal's force constants, and are no sharp lines. A small v is a vacancy.", "structure_in_r²SCAN": {"shape": "One O lies between the sites, with 1 H at 0.98 Å, 1 Si at 1.92 Å and 3 O at 2.09 to 2.42 Å. One H lies between the sites, with 1 O at 0.98 Å. Those two atoms are 0.98 Å apart.", "point_group": "C1", "atoms_Å": {"O#1": "0.000 0.000 0.000", "H#2": "0.428 -0.851 -0.216", "Si#3": "-0.761 0.848 -1.548", "O#4": "-1.639 -0.553 -1.167", "O#5": "2.146 0.073 0.866", "O#6": "1.800 -2.143 -0.473"}, "largest_force_left_eV/Å": 0.005}, "electrons_in_r²SCAN": {"net_spin_μB": 1, "moments_in_the_atoms'_spheres_μB": {"O#1": 0.62, "O#4": 0.25, "O#5": 0.07}, "least_gap_within_one_spin_at_the_k_point_eV": 2.37, "energies_of_other_net_spins_above_it_unrelaxed_eV": {"3 μB": 7.06}}, "top_of_the_host's_phonon_bands_in_r²SCAN": "1226 cm⁻¹, from the force constants of a perfect cell of 144 sites. Those lack the long-range field of the longest longitudinal optical waves, which may lie higher, or in a gap. Without that field a gap among the optical bands can also close, and a mode in it then isn't listed.", "local_modes": [{"r²SCAN_wavenumber_cm⁻¹": 3540, "degeneracy": 1, "lies": "189% above the host's phonon bands", "motion": "It mainly stretches O#1–H#2.", "shares_of_its_kinetic_energy": {"H#2": 0.94, "O#1": 0.06}, "moves_for_a_longest_of_1": {"O#1": "-0.03 0.06 0.01", "H#2": "0.44 -0.87 -0.21"}, "changes_of_bonds_with_those_moves": {"O#1–H#2": 1.06}, "direction_of_H#2's_move": "78° from the c axis", "isotopes_in_r²SCAN": [{"change": "D in place of H at H#2", "wavenumber_cm⁻¹": 2580, "shift_cm⁻¹": -960.6, "ratio_of_H's_to_D's": 1.372}, {"change": "¹⁸O in place of ¹⁶O at O#1", "wavenumber_cm⁻¹": 3528, "shift_cm⁻¹": -11.9}], "anharmonic_in_r²SCAN": {"fundamental_cm⁻¹": 3337, "change_from_the_harmonic_%": -5.7, "first_overtone_cm⁻¹": 6454, "fundamental_with_D_cm⁻¹": 2474, "ratio_of_H's_to_D's": 1.349, "change_in_O#1–H#2_in_Å_and_energy_in_eV": ["-0.255 2.899", "-0.128 0.493", "0.000 0.000", "0.128 0.263", "0.255 0.788", "0.383 1.334", "0.510 1.798"]}, "by_method_cm⁻¹": {"r²SCAN": 3540, "HSE06": 3575, "PBEsol": 3342, "RPBE": 3468}, "methods'_range_as_%_of_their_mean": 6.7}, {"r²SCAN_wavenumber_cm⁻¹": 990, "degeneracy": 1, "lies": "in the gap between the host's phonon bands, from 861 to 1062 cm⁻¹", "motion": "H#2 moves across its bond to O#1: a bend, or wag.", "shares_of_its_kinetic_energy": {"H#2": 0.79, "O#6": 0.07, "O#1": 0.03}, "moves_for_a_longest_of_1": {"H#2": "-0.71 -0.15 -0.69", "O#6": "-0.04 -0.05 -0.03"}, "direction_of_H#2's_move": "46° from the c axis", "isotopes_in_r²SCAN": [{"change": "D in place of H at H#2", "no_value": "It then mixes with other modes, or no longer counts as local."}, {"change": "¹⁸O in place of ¹⁶O at O#1", "wavenumber_cm⁻¹": 989, "shift_cm⁻¹": -1.5}], "by_method_cm⁻¹": {"r²SCAN": 990, "HSE06": 993, "PBEsol": 970, "RPBE": 970}, "methods'_range_as_%_of_their_mean": 2.3}], "light_atoms_in_r²SCAN": [{"atom": "H#2", "neighbours_Å": {"O#1": 0.977}, "nearest_N_O_or_F_that_it_faces": "O#6, at 1.90 Å from it and 2.84 Å from O#1, with an angle of 160° at the H", "principal_axes": [{"axis": "-0.44 0.87 0.21", "force_constant_eV/Å²": 43.7, "own_wavenumber_cm⁻¹": 3432, "quartiles_cm⁻¹": [3540, 3540, 3540]}, {"axis": "0.73 0.21 0.65", "force_constant_eV/Å²": 3.53, "own_wavenumber_cm⁻¹": 976, "quartiles_cm⁻¹": [990, 990, 990]}, {"axis": "-0.52 -0.44 0.73", "force_constant_eV/Å²": 2.0, "own_wavenumber_cm⁻¹": 734, "quartiles_cm⁻¹": [720, 740, 820]}], "harmonic_zero_point_energy_saved_by_D_meV": 90}, {"atom": "O#1", "neighbours_Å": {"H#2": 0.977, "Si#3": 1.922, "O#4": 2.087, "O#5": 2.315}, "principal_axes": [{"axis": "-0.42 0.88 0.20", "force_constant_eV/Å²": 50.7, "own_wavenumber_cm⁻¹": 928, "quartiles_cm⁻¹": [170, 300, 430]}, {"axis": "0.36 -0.04 0.93", "force_constant_eV/Å²": 9.47, "own_wavenumber_cm⁻¹": 401, "quartiles_cm⁻¹": [170, 310, 440]}, {"axis": "0.83 0.47 -0.30", "force_constant_eV/Å²": 7.71, "own_wavenumber_cm⁻¹": 362, "quartiles_cm⁻¹": [240, 300, 430]}]}], "bonds_by_method_Å": {"H#2···O#6": {"r²SCAN": 1.902, "HSE06": 1.866, "PBEsol": 1.833, "RPBE": 1.9}, "O#1–H#2": {"r²SCAN": 0.977, "HSE06": 0.976, "PBEsol": 0.994, "RPBE": 0.983}}, "host_crystal": {"primitive_cell_Å": ["4.9192 0.0000 0.0000", "-2.4596 4.2602 0.0000", "0.0000 0.0000 5.4160"], "supercell_matrices": {"72 sites": [[-1, -2, -1], [1, 2, -1], [2, 0, -1]]}}, "run_times": ["r²SCAN relaxation, force constants and local modes, in VASP, in the small cell (74 atoms): 3,272 s on 16 vCPUs (AMD EPYC).", "HSE06 relaxation and displacements, in VASP, in the small cell (74 atoms): 3,452 s on 32 vCPUs (AMD EPYC).", "PBEsol relaxation and displacements, in VASP, in the small cell (74 atoms): 753 s on 16 vCPUs (AMD EPYC).", "RPBE relaxation and displacements, in VASP, in the small cell (74 atoms): 889 s on 16 vCPUs (Intel Xeon).", "r²SCAN single point at another spin, in VASP, in the small cell (74 atoms): 184 s on 16 vCPUs (AMD EPYC)."]}